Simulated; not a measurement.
{"series": "Adsorption of SiH3(NMe2) on hydroxylated HfO₂", "what_changes": "its form and face", "about": "These values are gathered from the members' own records, and the series may have further members that aren't given here. A pair of members is compared in the methods that have both. The methods disagree on it if two put it in opposite orders, each by more than any stated margin, and it's otherwise too close to tell if one is within that margin. Signs are counted likewise. A percentage is null where the mean size is within the margin. Agreement between methods doesn't show that they're right.", "quantities": [{"quantity": "adsorption energy, in eV", "methods_and_checks": ["Plane-wave PAW DFT, with one adsorbate in a periodic slab's cell. A learned potential proposed the poses, r²SCAN+rVV10 relaxed the best, and the other functionals took its lowest structure, which they relaxed again on metals and left as it was elsewhere, so another form may be lower in them. Each value is for the lowest structure found in which the adsorbate stays whole, counted from the clean slab and the free adsorbate, and is negative for binding. A member that reacted in every start, or in effect in its lowest structure, is missing. Reactions weren't searched for and no barrier was calculated, so a member with no remark on a lower product may be only metastable too. Members can also differ in their cell, as each one's coverage shows, and unlike surfaces in their slab's thickness and in how fully they're ended."], "members": [{"member": "hydroxylated monoclinic HfO₂(-111), with 2.3 terminal OH and 2.3 bridging OH per nm²", "note": "0.8 per nm²; H bonded to the surface's Hf at 2.08 Å; its class is unchecked against measurements", "r²SCAN+rVV10": -1.53, "rev-vdW-DF2": -1.1, "RPBE-D3": -0.95, "HSE06-D3": -1.71, "ωB97M-V": -1.52}, {"member": "hydroxylated monoclinic HfO₂(001), with 7.6 bridging OH per nm²", "note": "0.9 per nm²; N bonded to the surface's Hf at 2.32 Å, with 1 Si–N bond much stretched; its class is unchecked against measurements; its own record has a doubt", "r²SCAN+rVV10": -1.01, "rev-vdW-DF2": -0.67, "RPBE-D3": -0.55, "HSE06-D3": -1.09, "ωB97M-V": -1.06}, {"member": "amorphous HfO₂ with 6.7 OH per nm²", "note": "0.8 per nm²; N bonded to the surface's Hf at 2.60 Å, reaching below the outermost atoms; its class is unchecked against measurements", "r²SCAN+rVV10": -1.05, "rev-vdW-DF2": -0.84, "RPBE-D3": -0.91, "HSE06-D3": -1.13, "ωB97M-V": -1.17}], "agreement": {"margin": 0.05, "all methods": {"on_each_member's_sign": {"agree": 3, "disagree": 0}, "on_each_pair's_order": {"agree": 1, "disagree": 0, "too_close_to_tell": 2}}, "rev-vdW-DF2 against r²SCAN+rVV10": {"on_each_member's_sign": {"agree": 3, "disagree": 0}, "on_each_pair's_order": {"agree": 2, "disagree": 0, "too_close_to_tell": 1}, "mean_difference": 0.327, "mean_absolute_difference_as_percent_of_the_mean_size": 27.3, "mean_absolute_difference_in_changes_between_members_as_percent_of_their_mean_size": 42.3}, "RPBE-D3 against r²SCAN+rVV10": {"on_each_member's_sign": {"agree": 3, "disagree": 0}, "on_each_pair's_order": {"agree": 1, "disagree": 0, "too_close_to_tell": 2}, "mean_difference": 0.393, "mean_absolute_difference_as_percent_of_the_mean_size": 32.9, "mean_absolute_difference_in_changes_between_members_as_percent_of_their_mean_size": 84.6}, "HSE06-D3 against r²SCAN+rVV10": {"on_each_member's_sign": {"agree": 3, "disagree": 0}, "on_each_pair's_order": {"agree": 2, "disagree": 0, "too_close_to_tell": 1}, "mean_difference": -0.113, "mean_absolute_difference_as_percent_of_the_mean_size": 9.5, "mean_absolute_difference_in_changes_between_members_as_percent_of_their_mean_size": 19.2}, "ωB97M-V against r²SCAN+rVV10": {"on_each_member's_sign": {"agree": 3, "disagree": 0}, "on_each_pair's_order": {"agree": 2, "disagree": 0, "too_close_to_tell": 1}, "mean_difference": -0.0533, "mean_absolute_difference_as_percent_of_the_mean_size": 5.0, "mean_absolute_difference_in_changes_between_members_as_percent_of_their_mean_size": 25.0}}}]}